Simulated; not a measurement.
{"formula": "V12Rh3Ga", "space_group": "Pmmm", "property": "plasma frequency and Fermi velocity", "method": {"name": "r²SCAN", "program": "The DFT code and BoltzTraP2 26.3.1", "known_error": "In our tests on 28 metals, its plasma frequencies missed the measured ones by 13% in the median and were mostly too high, most of all in the magnets Fe and FeSn, at 1.7 and 2.6 times the measured."}, "notes": ["BoltzTraP2 interpolated the bands from 1160 irreducible k-points. The sums over the Fermi surface are at 300 K, without spin–orbit coupling. The plasma frequency is Drude's, unscreened. All electrons are taken to have one mean free path λ, which isn't calculated. Correlations that make electrons heavier are left out."], "values": {"plasma_frequency_eV": 2.45, "rms_fermi_velocity_1e5_m_per_s": 2.15, "resistivity_times_mean_free_path_1e-16_ohm_m2": 19.4, "lowest_plasma_frequency_eV": 1.91, "highest_plasma_frequency_eV": 2.82, "resistivity_times_mean_free_path_along_best_axis_1e-16_ohm_m2": 15.6, "resistivity_times_mean_free_path_along_worst_axis_1e-16_ohm_m2": 29.7}, "structure": {"cell": {"a": 4.735, "b": 4.745, "c": 9.516}, "sites": [["V", "2i", 0.2507, 0, 0], ["V", "2j", 0.2476, 0, 0.5], ["V", "2r", 0, 0.5, 0.1212], ["V", "2r", 0, 0.5, 0.3704], ["V", "4v", 0.5, 0.2497, 0.251], ["Rh", "1f", 0.5, 0.5, 0], ["Rh", "2q", 0, 0, 0.2478], ["Ga", "1h", 0.5, 0.5, 0.5]], "relaxed_in": "r²SCAN", "starting_structure": "a guess, made by putting other elements into another crystal's structure, and relaxing or resizing it with learned potentials"}, "ground_state": {"method": "r²SCAN", "program": "dft", "energy_above_hull_meV_per_atom": 5, "magnetic_order": "none"}, "notes_on_the_results": {"notes": ["The plasma frequency is 2.82 eV along b, 2.52 along a and 1.91 along c, with a root mean square of 2.45. On their own k-mesh, these sums have 0.66 states per eV and atom at the Fermi level.", "The resistivity times λ is 15.6 × 10⁻¹⁶ Ω m² along b, 17.5 along a and 29.7 along c, with a harmonic mean of 19.4."]}, "run_times": {"this_property": ["r²SCAN single point with band energies, 8 runs (16 atoms, 196 k-points): from 14 s (bands at 80 k-points) to 66 s (bands at 320 k-points) on 16 vCPUs, summing to 5.4 min.", "BoltzTraP2, band interpolation and Boltzmann transport, 4 runs (16 atoms, 11 bands): from 4 s (420 irreducible k-points) to 8 s (1,160 irreducible k-points) on 4 vCPUs, summing to 23 s.", "Together these used 87 vCPU-minutes."]}}